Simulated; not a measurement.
{"series": "Slip in A15 W", "what_changes": "the fault or slip", "about": "These values are gathered from the members' own records, and the series may have further members that aren't given here. A pair of members is compared in the methods that have both. The methods disagree on it if two put it in opposite orders, each by more than any stated margin, and it's otherwise too close to tell if one is within that margin. Signs are counted likewise. A percentage is null where the mean size is within the margin. Agreement between methods doesn't show that they're right.", "quantities": [{"quantity": "the highest energy on the straight path, in mJ/m²", "methods_and_checks": ["r²SCAN relaxed a member in the DFT code, with plane waves and PAW, and any other functional is a single point on that structure, scaled to its own volume but for HSE06 and TASK. The energy of slip hasn't been checked against measurements."], "members": [{"member": "slip by [1 0 0] on (0 0 1)", "r2SCAN": 3643.0, "PBEsol": 3581.0, "RPBE": 3325.0, "LDA": 3577.0}, {"member": "slip by [1 0 0] on (0 1 1)", "r2SCAN": 2901.0, "PBEsol": 2868.0, "RPBE": 2674.0, "LDA": 2858.0}], "agreement": {"margin": 5.0, "all methods": {"on_each_member's_sign": {"agree": 2, "disagree": 0}, "on_each_pair's_order": {"agree": 1, "disagree": 0}}, "PBEsol against r2SCAN": {"on_each_member's_sign": {"agree": 2, "disagree": 0}, "on_each_pair's_order": {"agree": 1, "disagree": 0}, "mean_difference": -47.5, "mean_absolute_difference_as_percent_of_the_mean_size": 1.5, "mean_absolute_difference_in_changes_between_members_as_percent_of_their_mean_size": 3.9}, "RPBE against r2SCAN": {"on_each_member's_sign": {"agree": 2, "disagree": 0}, "on_each_pair's_order": {"agree": 1, "disagree": 0}, "mean_difference": -272.0, "mean_absolute_difference_as_percent_of_the_mean_size": 8.3, "mean_absolute_difference_in_changes_between_members_as_percent_of_their_mean_size": 12.3}, "LDA against r2SCAN": {"on_each_member's_sign": {"agree": 2, "disagree": 0}, "on_each_pair's_order": {"agree": 1, "disagree": 0}, "mean_difference": -54.5, "mean_absolute_difference_as_percent_of_the_mean_size": 1.7, "mean_absolute_difference_in_changes_between_members_as_percent_of_their_mean_size": 3.1}}}]}